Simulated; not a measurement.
{"formula": "Fr2CoS2", "space_group": "Ibam", "property": "relaxed structure and formation energy", "method": {"name": "r²SCAN+rVV10", "program": "dft", "known_error": "On compounds with a large volume per atom in our tests, it missed measured formation enthalpies by 0.06 eV per atom and volumes by 1.7% on average."}, "notes": ["DFT took every step of the relaxation. No distortion of lower symmetry was looked for, except any that an order of spins or orbitals brings, so the crystal may be unstable against one.", "The values with spin–orbit coupling rest on a further run, with no atom moved and the spins started along c. All the others leave it out.", "The hull is built from a list of measured and predicted phases of these elements, in the same method. Most of those were relaxed by a learned potential and then loosely by DFT, which in a few left the potential's cell as it was.", "Our list of phases has no other structure of this formula, so none was compared.", "Nearly all the compounds of Fr from which the hull is built are copies of like elements' compounds, so a missing competing phase is likelier than usual.", "Francium has no stable isotope, so this crystal is radioactive.", "Its gap is called direct or indirect in the zone of the magnetic cell, which is twice as large as the crystal's primitive cell and folds its bands.", "Without a U, the gap in r²SCAN+rVV10 of a compound with moments on an open d shell can be several times too narrow.", "r²SCAN+rVV10 can choose the wrong magnetic order, or give one to a crystal that really has none."], "structure": {"cell": {"a": 7.283, "b": 14.018, "c": 6.312}, "sites": [["Fr", "8j", 0.1664, 0.348, 0], ["Co", "4a", 0, 0, 0.25], ["S", "8j", 0.1636, 0.0883, 0]], "relaxed_in": "r²SCAN+rVV10", "before_relaxation": {"source": "a guess, made by putting other elements into another crystal's structure, with its cell estimated from like compounds, by learned potentials and a fit to DFT's volumes", "space_group": "Ibam", "cell": {"a": 7.508, "b": 14.133, "c": 6.366}, "sites": [["Fr", "8j", 0.1655, 0.3505, 0], ["Co", "4a", 0, 0, 0.25], ["S", "8j", 0.1654, 0.0913, 0]]}}, "values": {"formation_energy_eV_per_atom": -1.006, "energy_above_hull_meV_per_atom": 0, "band_gap_eV": 1.48, "gap_is_direct": false, "least_direct_gap_eV": 1.49, "density_g_per_cm3": 5.86, "volume_Å3_per_atom": 32.23, "magnetic_order": "antiferromagnetic", "kind_of_order_is_decided_in_this_method": true, "net_moment_μB_per_formula_unit": 0.0, "formation_energy_with_spin_orbit_eV_per_atom": -1.011, "band_gap_with_spin_orbit_eV": 1.48, "dimensions_of_bonding": 3, "is_polar": false, "nearest_neighbours_Å": {"Co–S": 2.33, "Fr–S": 3.51}, "neighbours": {"Fr": "6 S at 3.51 to 3.77 Å and 2 Co at 3.60 Å", "Co": "4 S at 2.33 Å [CoS₄ tetrahedron, angles 95 to 119°]", "S": "2 Co at 2.33 Å (85° apart) and 6 Fr at 3.51 to 3.77 Å"}, "shortest_distances_of_other_pairs_Å": {"Co–Co": 3.16, "Fr–Fr": 3.98}, "lowest_mixture_of_other_formulas": [{"formula": "Fr2Co3S4", "space_group": "Ibam", "share_of_atoms": 0.6, "formation_energy_eV_per_atom": -0.824, "structure_is_by_analogy": true}, {"formula": "Fr2S", "space_group": "Pnma", "share_of_atoms": 0.4, "formation_energy_eV_per_atom": -1.187, "structure_is_by_analogy": true}], "energy_above_that_mixture_meV_per_atom": -37}, "notes_on_the_results": {"notes": ["Through its 4 S, Co shares edges with 2 Co. That count leaves out Fr.", "The formation energy is relative to bcc Fr (a calculated form, as the solid has never been made), ferromagnetic fcc Co (lower in r²SCAN+rVV10 than its usual form) and orthorhombic S₈.", "The relaxed crystal is itself among the listed phases, one built by analogy with a form of Cs₂CoS₂."]}, "run_times": {"relaxation_and_ground_state": ["r²SCAN+rVV10 single point, 6 runs (10 atoms): from 32 s (48 k-points, light settings) to 5.7 min (64 k-points, spin-polarised, light settings) on 4 vCPUs (Intel Xeon), summing to 13 min.", "r²SCAN+rVV10 single point, 11 runs (spin-polarised): from 30 s (20 atoms, 24 k-points, light settings) to 6.5 min (10 atoms, 135 k-points) on 16 vCPUs (Intel Xeon), summing to 25 min.", "r²SCAN+rVV10 relaxation, 3 runs (spin-polarised): from 72 s to 4.6 min (both of those: 20 atoms, 18 k-points, 4 steps) on 16 vCPUs, summing to 9.9 min.", "r²SCAN+rVV10 single point with band energies, 4 runs (20 atoms, spin-polarised): from 53 s (12 k-points, bands at 11 k-points) to 91 s (64 k-points, bands at 36 k-points) on 16 vCPUs (Intel Xeon), summing to 5.0 min.", "r²SCAN+rVV10+SOC single point with band energies (20 atoms, 12 k-points, bands at 11 k-points): 12 min on 16 vCPUs (Intel Xeon).", "Together these used 15 vCPU-hours."]}}